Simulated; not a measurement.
{"series": "Reactions with AlI3 in the gas: exchange of ligands, by its Al–I, at a precursor's F", "what_changes": "the precursor, which may be a fragment of one or the product of its earlier exchanges, and may never have been made", "about": "These values are gathered from the members' own records, and the series may have further members that aren't given here. A pair of members is compared in the methods that have both. The methods disagree on it if two put it in opposite orders, each by more than any stated margin, and it's otherwise too close to tell if one is within that margin. Signs are counted likewise. A percentage is null where the mean size is within the margin. Agreement between methods doesn't show that they're right.", "quantities": [{"quantity": "the reaction's enthalpy at 298 K, in kJ/mol", "methods_and_checks": ["Single points in def2-TZVPD in PySCF, on ωB97X-D3(BJ) structures (or in a few cases ωB97X-V's) that the learned potential OrbMol-v2 proposed, with harmonic thermal terms. Each is one reaction of free molecules in the gas, which was listed by rule, and the pair may react faster in another way. Against measurements on small molecules, ωB97M-V missed three of our five marks. Its reaction enthalpies are off by 7 kJ/mol on average (8%) in 27 cases with no transition metal, which passed, and by 20 (24%) in 14 with one, which missed. Its 16 rates of abstraction are off threefold on average, which passed. Its 12 other rates are off twentyfold, and their changes between like cases by 106%, which missed. The worst are its only two of transition metals: Ti(NMe2)4 with NH3 is ten million times too slow, for no known reason, and Fe(CO)4 with H2, which changes spin, 20,000 times too fast. Its 20 activation energies are off by 7 kJ/mol (42%), which missed. In that order CCSD(T), which lacks that Ti case, is off by 6%, 16%, elevenfold, eightfold and 21%. Four more cases have no calculated rate. Nearly all the rates are of silanes and germanes, and none is of Mo, W, Ru, Rh or Ir, nor of an exchange between centres, a silylation, an addition to an oxo or a transfer of O."], "members": [{"member": "AlF3 + AlI3 → AlF2I + AlFI2", "note": "Its own record has doubts.", "ωB97M-V": 0.8, "PW6B95-D3(BJ)": 4.7, "PBE0-D3(BJ)": 4.9, "r²SCAN-D4": 0.4}, {"member": "GaF3 + AlI3 → GaF2I + AlFI2", "note": "Its own record has doubts.", "ωB97M-V": -85.1, "PW6B95-D3(BJ)": -82.6, "PBE0-D3(BJ)": -79.1, "r²SCAN-D4": -85.7}, {"member": "HfF4 + AlI3 → HfF3I + AlFI2", "note": "Its own record has doubts.", "ωB97M-V": 4.6, "PW6B95-D3(BJ)": 6.4, "PBE0-D3(BJ)": 9.4, "r²SCAN-D4": 3.5}, {"member": "InF3 + AlI3 → InF2I + AlFI2", "note": "Its own record has doubts.", "ωB97M-V": -129.5, "PW6B95-D3(BJ)": -129.0, "PBE0-D3(BJ)": -124.6, "r²SCAN-D4": -129.6}, {"member": "IrF6 + AlI3 → IrF5I + AlFI2 (IrF6 as a quartet) (IrF5I as a quartet)", "note": "Its own record has doubts.", "ωB97M-V": -108.9, "PW6B95-D3(BJ)": -111.4, "PBE0-D3(BJ)": -97.9, "r²SCAN-D4": -102.1}, {"member": "MoF5 + AlI3 → MoF4I + AlFI2", "note": "Its own record has doubts.", "ωB97M-V": -37.1, "PW6B95-D3(BJ)": -44.7, "PBE0-D3(BJ)": -37.4, "r²SCAN-D4": -42.8}, {"member": "MoF6 + AlI3 → MoF5I + AlFI2", "note": "Its own record has doubts.", "ωB97M-V": 15.4, "PW6B95-D3(BJ)": -2.4, "PBE0-D3(BJ)": 5.8, "r²SCAN-D4": 0.6}, {"member": "MoO2F2 + AlI3 → MoO2FI + AlFI2", "note": "Its own record has doubts.", "ωB97M-V": -29.6, "PW6B95-D3(BJ)": -33.8, "PBE0-D3(BJ)": -28.6, "r²SCAN-D4": -31.7}, {"member": "MoOF4 + AlI3 → MoOF3I + AlFI2", "ωB97M-V": -5.4, "PW6B95-D3(BJ)": -13.7, "PBE0-D3(BJ)": -7.0, "r²SCAN-D4": -9.8}, {"member": "NbF5 + AlI3 → NbF4I + AlFI2", "ωB97M-V": 13.1, "PW6B95-D3(BJ)": 6.8, "PBE0-D3(BJ)": 12.8, "r²SCAN-D4": 6.4}, {"member": "PtF6 + AlI3 → PtF5I + AlFI2 (PtF6 as a triplet) (PtF5I as a triplet)", "note": "Its own record has doubts.", "ωB97M-V": -254.4, "PW6B95-D3(BJ)": -227.1, "PBE0-D3(BJ)": -210.2, "r²SCAN-D4": -184.8}, {"member": "ReF6 + AlI3 → ReF5I + AlFI2", "note": "Its own record has doubts.", "ωB97M-V": -15.2, "PW6B95-D3(BJ)": -28.1, "PBE0-D3(BJ)": -20.8, "r²SCAN-D4": -26.3}, {"member": "RhF6 + AlI3 → RhF5I + AlFI2 (RhF6 as a quartet)", "note": "Its own record has doubts.", "ωB97M-V": -229.1, "PW6B95-D3(BJ)": -198.7, "PBE0-D3(BJ)": -175.8, "r²SCAN-D4": -119.9}, {"member": "RuF5 + AlI3 → RuF4I + AlFI2 (RuF5 as a quartet) (RuF4I as a quartet)", "note": "Its own record has doubts.", "ωB97M-V": -148.7, "PW6B95-D3(BJ)": -154.8, "PBE0-D3(BJ)": -142.8, "r²SCAN-D4": -141.5}, {"member": "RuOF4 + AlI3 → RuOF3I + AlFI2", "note": "Its own record has doubts.", "ωB97M-V": -108.8, "PW6B95-D3(BJ)": -115.2, "PBE0-D3(BJ)": -105.5, "r²SCAN-D4": -104.3}, {"member": "SiF4 + AlI3 → SiF3I + AlFI2", "ωB97M-V": 44.5, "PW6B95-D3(BJ)": 49.0, "PBE0-D3(BJ)": 48.7, "r²SCAN-D4": 45.6}, {"member": "TaF5 + AlI3 → TaF4I + AlFI2", "ωB97M-V": 17.0, "PW6B95-D3(BJ)": 13.6, "PBE0-D3(BJ)": 18.6, "r²SCAN-D4": 13.5}, {"member": "TiF4 + AlI3 → TiF3I + AlFI2", "ωB97M-V": 11.5, "PW6B95-D3(BJ)": 8.0, "PBE0-D3(BJ)": 13.3, "r²SCAN-D4": 4.2}, {"member": "WF6 + AlI3 → WF5I + AlFI2", "note": "Its own record has doubts.", "ωB97M-V": 33.1, "PW6B95-D3(BJ)": 21.6, "PBE0-D3(BJ)": 27.7, "r²SCAN-D4": 22.7}, {"member": "WOF4 + AlI3 → WOF3I + AlFI2", "ωB97M-V": 7.8, "PW6B95-D3(BJ)": 2.7, "PBE0-D3(BJ)": 7.8, "r²SCAN-D4": 4.7}, {"member": "ZrF4 + AlI3 → ZrF3I + AlFI2", "note": "Its own record has doubts.", "ωB97M-V": 6.3, "PW6B95-D3(BJ)": 6.3, "PBE0-D3(BJ)": 9.7, "r²SCAN-D4": 3.0}], "agreement": {"margin": 4.0, "all methods": {"on_each_member's_sign": {"agree": 16, "disagree": 0, "too_close_to_tell": 5}, "on_each_pair's_order": {"agree": 184, "disagree": 6, "too_close_to_tell": 20}}, "PW6B95-D3(BJ) against ωB97M-V": {"on_each_member's_sign": {"agree": 18, "disagree": 0, "too_close_to_tell": 3}, "on_each_pair's_order": {"agree": 187, "disagree": 4, "too_close_to_tell": 19}, "mean_difference": -1.18, "mean_absolute_difference_as_percent_of_the_mean_size": 12.7, "mean_absolute_difference_in_changes_between_members_as_percent_of_their_mean_size": 12.6}, "PBE0-D3(BJ) against ωB97M-V": {"on_each_member's_sign": {"agree": 20, "disagree": 0, "too_close_to_tell": 1}, "on_each_pair's_order": {"agree": 190, "disagree": 0, "too_close_to_tell": 20}, "mean_difference": 6.03, "mean_absolute_difference_as_percent_of_the_mean_size": 13.2, "mean_absolute_difference_in_changes_between_members_as_percent_of_their_mean_size": 14.2}, "r²SCAN-D4 against ωB97M-V": {"on_each_member's_sign": {"agree": 17, "disagree": 0, "too_close_to_tell": 4}, "on_each_pair's_order": {"agree": 186, "disagree": 3, "too_close_to_tell": 21}, "mean_difference": 5.9, "mean_absolute_difference_as_percent_of_the_mean_size": 20.9, "mean_absolute_difference_in_changes_between_members_as_percent_of_their_mean_size": 24.4}}}, {"quantity": "the enthalpy of the fastest path's highest saddle over the free reactants at 298 K, in kJ/mol", "methods_and_checks": ["Single points in def2-TZVPD in PySCF, on ωB97X-D3(BJ) structures (or in a few cases ωB97X-V's) that the learned potential OrbMol-v2 proposed, with harmonic thermal terms. Each is one reaction of free molecules in the gas, which was listed by rule, and the pair may react faster in another way. Against measurements on small molecules, ωB97M-V missed three of our five marks. Its reaction enthalpies are off by 7 kJ/mol on average (8%) in 27 cases with no transition metal, which passed, and by 20 (24%) in 14 with one, which missed. Its 16 rates of abstraction are off threefold on average, which passed. Its 12 other rates are off twentyfold, and their changes between like cases by 106%, which missed. The worst are its only two of transition metals: Ti(NMe2)4 with NH3 is ten million times too slow, for no known reason, and Fe(CO)4 with H2, which changes spin, 20,000 times too fast. Its 20 activation energies are off by 7 kJ/mol (42%), which missed. In that order CCSD(T), which lacks that Ti case, is off by 6%, 16%, elevenfold, eightfold and 21%. Four more cases have no calculated rate. Nearly all the rates are of silanes and germanes, and none is of Mo, W, Ru, Rh or Ir, nor of an exchange between centres, a silylation, an addition to an oxo or a transfer of O."], "members": [{"member": "MoF6 + AlI3 → MoF5I + AlFI2", "note": "Its own record has doubts.", "ωB97M-V": -0.6, "PW6B95-D3(BJ)": -14.3, "PBE0-D3(BJ)": -6.4, "r²SCAN-D4": -4.7}, {"member": "ReF6 + AlI3 → ReF5I + AlFI2", "note": "Its own record has doubts.", "ωB97M-V": 3.7, "PW6B95-D3(BJ)": -0.9, "PBE0-D3(BJ)": 7.0, "r²SCAN-D4": -1.9}, {"member": "RuOF4 + AlI3 → RuOF3I + AlFI2", "note": "Its own record has doubts.", "ωB97M-V": -113.4, "PW6B95-D3(BJ)": -130.4, "PBE0-D3(BJ)": -109.5, "r²SCAN-D4": -123.2}, {"member": "SiF4 + AlI3 → SiF3I + AlFI2", "ωB97M-V": 37.6, "PW6B95-D3(BJ)": 34.9, "PBE0-D3(BJ)": 38.4, "r²SCAN-D4": 36.9}, {"member": "WF6 + AlI3 → WF5I + AlFI2", "note": "Its own record has doubts.", "ωB97M-V": 28.0, "PW6B95-D3(BJ)": 18.9, "PBE0-D3(BJ)": 25.9, "r²SCAN-D4": 23.8}], "agreement": {"margin": 4.0, "all methods": {"on_each_member's_sign": {"agree": 3, "disagree": 0, "too_close_to_tell": 2}, "on_each_pair's_order": {"agree": 9, "disagree": 0, "too_close_to_tell": 1}}, "PW6B95-D3(BJ) against ωB97M-V": {"on_each_member's_sign": {"agree": 3, "disagree": 0, "too_close_to_tell": 2}, "on_each_pair's_order": {"agree": 10, "disagree": 0}, "mean_difference": -9.42, "mean_absolute_difference_as_percent_of_the_mean_size": 25.7, "mean_absolute_difference_in_changes_between_members_as_percent_of_their_mean_size": 11.4}, "PBE0-D3(BJ) against ωB97M-V": {"on_each_member's_sign": {"agree": 3, "disagree": 0, "too_close_to_tell": 2}, "on_each_pair's_order": {"agree": 10, "disagree": 0}, "mean_difference": 0.02, "mean_absolute_difference_as_percent_of_the_mean_size": 8.7, "mean_absolute_difference_in_changes_between_members_as_percent_of_their_mean_size": 7.5}, "r²SCAN-D4 against ωB97M-V": {"on_each_member's_sign": {"agree": 3, "disagree": 0, "too_close_to_tell": 2}, "on_each_pair's_order": {"agree": 9, "disagree": 0, "too_close_to_tell": 1}, "mean_difference": -4.88, "mean_absolute_difference_as_percent_of_the_mean_size": 13.3, "mean_absolute_difference_in_changes_between_members_as_percent_of_their_mean_size": 6.0}}}]}